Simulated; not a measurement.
{"formula": "K2Hf(IO3)6", "space_group": "R-3", "property": "orbital make-up of the electronic states", "method": {"name": "r²SCAN, with Löwdin's projections of the states", "program": "our DFT code", "known_error": "In our tests on 61 crystals, our DFT code and VASP agreed within 0.05 eV on a centre and 1 point on a share nine times in ten, but another choice of orbitals often changes a share by 10 to 60% of itself, and typically moves a centre by 0.1 eV, or by 0.3 for an early metal's d and 0.7 for a metal's p."}, "notes": ["Our DFT code projects the states on free atoms' orbitals, made orthogonal by Löwdin's method, and our own script averages over energy, so counts and shares are approximate.", "A shell's centre is the mean energy of the middle 80% of its filled states, over all its element's atoms, and its marks are the means around their 10% and 90% points. Its count includes its share of the bonds, so a formally empty shell has one too.", "What a shell has below the lowest energy that is counted, as in the 2s bands of N, O and F, is left out, so its count can be short.", "Energies are from the valence-band top, and states are counted down to −12 eV, or −17 for K 3p. A shell may have gaps between its marks, so its centre is a mean and needn't be a level. Weight in a distant band can pull a mark far out, and the centre too.", "The shares of the highest filled and the lowest empty state are means over any states that are degenerate with them. Those within 0.3 eV can differ, since a flatter band nearby can outweigh that state.", "The rest of the states lies in shells that aren't named, such as most elements' outer s, or in no orbital, as between the atoms. Most metals' empty p shells aren't projected on, so their neighbours' counts and shares take in part of that weight.", "These states are calculated without spin–orbit coupling, which would split Hf 5d and I 5p.", "The remaining notes are on the crystal's structure and ground state.", "The gap in r²SCAN is typically 20 to 30% too narrow, by our tests."], "values": {"filled_shells": {"K 3p": {"electrons_per_atom": 6.0, "centre_eV": -10.92, "lower_mark_eV": -11.1, "upper_mark_eV": -10.7}, "Hf 5d": {"electrons_per_atom": 1.7, "centre_eV": -3.68, "lower_mark_eV": -7.2, "upper_mark_eV": -1.5}, "I 5p": {"electrons_per_atom": 2.2, "centre_eV": -5.0, "lower_mark_eV": -7.4, "upper_mark_eV": -2.2}, "O 2p": {"electrons_per_atom": 4.9, "centre_eV": -2.22, "lower_mark_eV": -5.6, "upper_mark_eV": -0.5}}, "shares_within_0.3_eV_of_the_valence_band_top_percent": {"O 2p": 85, "I 5p": 6, "the rest": 9}, "shares_within_0.3_eV_of_the_conduction_band_bottom_percent": {"I 5p": 54, "O 2p": 26, "Hf 5d": 5, "the rest": 15}, "shares_of_the_highest_filled_state_percent": {"O 2p": 82, "I 5p": 6, "the rest": 12}, "shares_of_the_lowest_empty_state_percent": {"I 5p": 54, "O 2p": 29, "the rest": 17}}, "structure": {"cell": {"a": 11.427, "c": 11.482}, "sites": [["K", "6c", 0, 0, 0.3276], ["Hf", "3a", 0, 0, 0], ["I", "18f", 0.0102, 0.3946, 0.781], ["O", "18f", 0.0498, 0.5767, 0.3559], ["O", "18f", 0.0551, 0.1618, 0.1109], ["O", "18f", 0.0731, 0.551, 0.1169]], "relaxed_in": "r²SCAN", "starting_structure": "a guess, made by putting other elements into another crystal's structure, and relaxing or resizing it with learned potentials"}, "ground_state": {"method": "r²SCAN", "program": "our DFT code", "energy_above_hull_meV_per_atom": 0, "magnetic_order": "none"}, "notes_on_the_results": {"notes": ["The highest energy at which K 3p holds most of the states is −10.85 eV, with no empty range between that and the next filled states."]}, "run_times": {"this_property": ["Our DFT code, r²SCAN single point with density of states (27 atoms, 4×4×4 k-mesh, 8×8×8 k-mesh for the density of states): 64 s on 16 vCPUs (Intel Xeon)."]}}